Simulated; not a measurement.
{"film": "amorphous In–Ga–Zn oxide (In:Ga:Zn = 10:1:1)", "defect": "one added F", "series": "Added F atoms in amorphous In–Ga–Zn oxide (In:Ga:Zn = 10:1:1), from site to site", "method": "Plane-wave PAW DFT in our DFT code, at the one k-point (¼, ¼, ¼) and at the film's own fixed lattice. r²SCAN found the structures, with the middle of a smooth cutoff at 330 eV in the searches and then at 540 eV. HSE06, DD-PBE0 and HISS are single points at those structures, at 510 eV. DD-PBE0 has 1/ε∞ = 0.25 of exact exchange, by the film's calculated ε∞, and HISS is a double range-separated hybrid. An even number of electrons was relaxed without spin, and then tested for a lower magnetic state in r²SCAN, but not in the hybrids. \"HSE06, relaxed\" is no single point, but has each structure converged again in HSE06. At each charge DFT relaxed starting structures about the site. Where a first round of those gave a form of the wanted sort, with an even number of electrons, a learned potential proposed more. The lowest form of that sort was taken, which needn't be the lowest in the cell. Where hops were searched, it then settled, step by step, into any lower minimum that it reaches with its charge kept, either over less than 0.2 eV or, if that minimum is no hop away, by a way no higher than its lowest hop. The film wasn't annealed about it. Only the ion F⁻ was searched, between the film's atoms or in the place of an O that it pushes out. The first starts lay within about 3.5 Å of the chosen O, and were followed wherever they relaxed to. A hop moves the defect by over 1.5 Å, or changes which anions are bonded to each other. It keeps its charge all the way, and in r²SCAN has a barrier back of at least 0.15 eV. Ways on which the charge leaves for a band weren't aimed at, and don't count. A move of under 2.5 Å counts only if the ion both loses a metal and gains one. Changing places with an O was hardly searched. A hop may only cross the void that it's in, and leaving that can take several times as much, so the lowest doesn't show how mobile it is. A hop's barrier is r²SCAN's highest saddle over the start, with no zero-point energy or correction for images. Where it has several, those within 0.1 eV of that one were tested too, and some lower ones, as where its prefactor is large. Its rate adds the waiting time over any of them that lengthens the wait by a quarter or more in some method. An untested one may still be the slowest. A rate is along that one way, and counts no time in any minimum but the start. A hop's end may fall further. A single hop may be undone, so these aren't the activation energies of diffusion. Climbing-image nudged elastic bands (NEBs) ran towards the likeliest neighbouring minima. A saddle was sought at each hump, and any that converged was relaxed down both sides, until saddles, or NEBs with no hump, joined the two ends, or a few rounds had run. The lowest hops found are given, with each sort of end in turn. Rates are from harmonic transition-state theory with quantum modes and no thermal expansion, times Skodje and Truhlar's tunnelling factor for a parabolic barrier. A prefactor is one saddle's rate divided by exp(−barrier/kT), so it includes the zero-point energy, which the barrier leaves out. Every method's rate has r²SCAN's prefactor, in which any other mode within 15 cm⁻¹ of zero counts as 15. The modes are the whole cell's, at the lower cutoff. Structures and charges are r²SCAN's. A way that was still unjoined after a few rounds of NEBs was dropped, unless those put it under every joined hop, in which case more were run. In, Ga and Zn count as bonded to O, F or N within 2.65, 2.35 and 2.5 Å, and to Cl within 0.35 more. Two anions are bonded within 2.1 Å, or 2.3 with Cl. A metal's count of O leaves out an added O₂. Its bond to O is broken or made if it passes that length by 0.15 Å on both sides.", "film's_making": "The film is modelled by 7 cubic, periodic and stoichiometric cells of 177 atoms, with no surface and no hydrogen of their own. A learned potential cooled each from a melt, at 30 K/ps from 1,900 to 700 K, at no pressure. Most compositions were cooled more slowly, but those like this one then tend to crystallise. 1 more of this film's cells was dropped for beginning to crystallise. r²SCAN relaxed the cells to zero pressure, though a cube keeps a shear stress of about 1 GPa, and aged them: it put a vacancy (neutral, and +2) or a proton at each O, or a hydride beside each metal atom, relaxed, undid that and relaxed again, and kept any form that was over 0.04 eV lower with no O–O or metal–metal bond. A wider search can still find lower ones. A sputtered or ALD film isn't made so, and its structure may differ.", "known_errors": "At 14 sites of seven such defects in two compositions, r²SCAN's search was repeated with about twice the starts and paths. Two, of F and Cl in an O's place, found lower starts and hadn't ended. Of the others' 14 lowest barriers, eight stayed within 0.05 eV, and six fell, by 3 to 23%, so a lower hop is often missed. Converged again in cells four times as large, in r²SCAN at the lower cutoff, 13 barriers moved by 0.06 eV (root mean square; 4% of their mean), and one of them by about 20%. Another, which moves 26 atoms, didn't converge there. At the same structures, 94 r²SCAN barriers, none of them O₂'s, differed in VASP by 0.05 eV (root mean square; 4% of their mean), and the oxide ion's by 9%. Against the RPA at the same structures, 131 barriers of F, Cl, N₂ and the oxide ion differed by 8% in r²SCAN, 4% in HSE06, 5% in DD-PBE0 and 14% in HISS (root mean squares, over their mean of 1.3 eV). These defects' prefactors weren't tested, and nor was the harmonic approximation.", "lab_check": "We know of no measured barrier or rate that is surely this defect's, so these values are unchecked.", "cell": {"atoms": "In60 Ga6 Zn6 O105", "side_Å": 13.36, "film's_density_g/cm³": 6.57}, "site": "cell 4, site 130, an O that was chosen at random, apart from its cell's others", "charges": [{"charge": "−1", "start": {"it_is": "a fluoride ion", "its_anions": [{"atom": "F", "its_metals_(and_how_many_O_each_has)": "In at 2.07 Å (5 O), In at 2.21 Å (5 O)", "Bader_charge_e": -0.78}]}, "search": "21 relaxations at neighbouring places, 23 NEBs and 23 saddles, some of which may be the same", "hops": [{"hop": "F moves to another place", "its_move_Å": 1.93, "its_metals": {"kept": "In", "lost": "In", "gained": "In"}, "saddles_on_the_way": 2, "film's_change": {"furthest_move": "O by 1.99 Å", "move_over_0.5_Å": "6 O, 1 F and 1 In", "bonds_broken": "6 In–O", "bonds_made": "6 In–O"}, "saddle": {"its_unstable_mode_moves_most": "O", "its_anions": [{"atom": "F", "its_metals_(and_how_many_O_each_has)": "In at 2.13 Å (5 O), In at 2.18 Å (5 O)", "Bader_charge_e": -0.79}], "moving_O's_metals": "In at 2.09 Å (5 O), In at 2.13 Å (5 O), In at 2.62 Å (5 O)", "atoms_within_3.5_Å_of_the_moving_O_xyz": "O 0.00 0.00 0.00; In 0.55 -0.50 1.95; In 0.45 -0.76 -1.93; In -2.18 0.82 1.19; O 2.45 -0.42 -1.30; O -1.35 2.47 0.28; O -1.58 -0.82 2.20; O -1.41 -0.28 -2.68; O 0.79 1.44 2.64; Zn 0.40 2.80 1.34; O 0.69 -2.80 -1.23; In 2.92 1.15 0.08; O -3.06 0.32 -0.64; In -1.95 1.72 -1.78; O 1.34 -2.46 1.47; In -0.40 -3.36 0.71", "imaginary_wavenumber_cm⁻¹": 50}, "end": {"it_is": "a fluoride ion", "its_anions": [{"atom": "F", "its_metals_(and_how_many_O_each_has)": "In at 2.15 Å (5 O), In at 2.17 Å (5 O)", "Bader_charge_e": -0.79}]}, "end_over_the_start_eV": {"r²SCAN": 0.4, "HSE06": 0.63, "DD-PBE0": 0.63, "HISS": 0.93}, "barrier_eV": {"r²SCAN": 0.78, "HSE06": 0.96, "DD-PBE0": 0.96, "HISS": 1.18}, "barrier's_range_across_methods": {"eV": 0.39, "percent_of_their_mean": 41}, "zero-point_change_eV": -0.08, "rates": {"100 °C": {"prefactor_THz": 920.0, "log10_of_the_rate_per_second": {"r²SCAN": 4.4, "HSE06": 2.0, "DD-PBE0": 2.0, "HISS": -0.9}, "range_in_decades": 5.3}, "250 °C": {"prefactor_THz": 710.0, "log10_of_the_rate_per_second": {"r²SCAN": 7.3, "HSE06": 5.6, "DD-PBE0": 5.6, "HISS": 3.5}, "range_in_decades": 3.8}, "400 °C": {"prefactor_THz": 640.0, "log10_of_the_rate_per_second": {"r²SCAN": 9.0, "HSE06": 7.6, "DD-PBE0": 7.6, "HISS": 6.0}, "range_in_decades": 3.0}}, "notes": ["At the end, relaxing in HSE06 led to another structure, with a move of 1.0 Å, so that has no value."]}, {"hop": "F moves to another place", "its_move_Å": 2.75, "its_metals": {"kept": "In", "lost": "In", "gained": "InGa"}, "saddles_on_the_way": 2, "film's_change": {"furthest_move": "F by 2.75 Å", "move_over_0.5_Å": "1 F and 2 O", "bonds_broken": "2 In–O and 1 Ga–O", "bonds_made": "3 In–O"}, "saddle": {"its_unstable_mode_moves_most": "F", "its_anions": [{"atom": "F", "its_metals_(and_how_many_O_each_has)": "Ga at 1.82 Å (3 O), In at 2.14 Å (5 O)", "Bader_charge_e": -0.8}], "atoms_within_3.5_Å_of_the_moving_F_xyz": "F 0.00 0.00 0.00; Ga -0.03 -0.77 -1.65; In 0.39 1.44 1.53; O 0.87 -0.78 2.23; O 0.97 -2.22 -1.16; O -1.67 -0.27 -2.10; In 0.63 -2.44 1.02; O -1.53 2.16 1.02; O 1.19 2.58 -0.09; O 1.29 -0.14 -2.80; O -1.32 -2.89 0.57", "imaginary_wavenumber_cm⁻¹": 67}, "end": {"it_is": "a fluoride ion", "its_anions": [{"atom": "F", "its_metals_(and_how_many_O_each_has)": "Ga at 1.88 Å (3 O), In at 2.26 Å (5 O), In at 2.52 Å (5 O)", "Bader_charge_e": -0.8}]}, "end_over_the_start_eV": {"r²SCAN": 0.64, "HSE06": 0.72, "DD-PBE0": 0.73, "HISS": 0.85}, "barrier_eV": {"r²SCAN": 1.19, "HSE06": 1.29, "DD-PBE0": 1.29, "HISS": 1.46}, "barrier's_range_across_methods": {"eV": 0.27, "percent_of_their_mean": 21}, "zero-point_change_eV": -0.03, "rates": {"100 °C": {"prefactor_THz": 8.2, "log10_of_the_rate_per_second": {"r²SCAN": -3.1, "HSE06": -4.6, "DD-PBE0": -4.6, "HISS": -6.8}, "range_in_decades": 3.7}, "250 °C": {"prefactor_THz": 7.5, "log10_of_the_rate_per_second": {"r²SCAN": 1.4, "HSE06": 0.4, "DD-PBE0": 0.4, "HISS": -1.2}, "range_in_decades": 2.6}, "400 °C": {"prefactor_THz": 7.2, "log10_of_the_rate_per_second": {"r²SCAN": 4.0, "HSE06": 3.2, "DD-PBE0": 3.2, "HISS": 1.9}, "range_in_decades": 2.0}}}], "barriers_of_the_other_hops_that_were_found,_in_r²SCAN_at_the_lower_cutoff_eV": [1.98, 2.19, 2.36], "notes": ["r²SCAN's search also met a minimum 0.12 eV under the start, with the defect 4.1 Å away and 2 of the atoms moved by over 0.5 Å.", "At the start, relaxing in HSE06 led to another structure, with a move of 0.5 Å, so that has no value."]}], "note_on_the_runs": "A run of rough relaxations has up to four, with the time of all and the steps of the longest.", "run_times": ["rough r²SCAN relaxations of a search, in our DFT code, 6 runs (178 atoms): 196 to 739 s each on 4 vCPUs (AMD EPYC, Intel Xeon).", "rough r²SCAN bands, with their saddles and descents, in our DFT code, 23 runs (178 atoms): 181 to 6,654 s each on 4 vCPUs (AMD EPYC, Intel Xeon).", "r²SCAN saddle search and single point, in our DFT code, 2 runs (178 atoms): 230 to 302 s each on 8 vCPUs (AMD EPYC).", "single points in HSE06, DD-PBE0, HISS, with the search for lower states, in our DFT code, 4 runs (178 atoms): 53 to 65 s each on one H100.", "HSE06 saddle search and single point, in our DFT code, 2 runs (178 atoms): 38 to 71 s each on one H100.", "r²SCAN relaxation and single point, in our DFT code, 2 runs (178 atoms): 214 to 460 s each on 8 vCPUs (AMD EPYC, Intel Xeon).", "HSE06 relaxation and single point, in our DFT code, 2 runs (178 atoms): 23 to 26 s each on one H100.", "the whole cell's rough r²SCAN force constants, by finite differences, in our DFT code, 3 runs (178 atoms): 242 to 293 s each on one H100."]}